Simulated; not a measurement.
{"formula": "Ti2Te3", "space_group": "P-31c", "property": "magnetic ground state among collinear orders", "method": {"name": "r²SCAN+rVV10", "program": "dft", "known_error": "On metals with no moment on V to Ni or in an f shell in our tests, it told rightly whether a magnet has a net moment or is an antiferromagnet in 4 of 7, gave moments to 7 of 18 that have no magnetic order, and made weak magnets' moments several times too large. Its competing phases and elements may have used any of our builds. Put on one zero, their energies agreed within 0.13 meV per atom in nine of ten, but about one magnetic run in fifty ended in another state."}, "notes": ["The moments are spins alone, and a site's is that within a sphere whose radius is about 0.4 of its atom's shortest bond.", "A label such as Ti1 counts that element's sites, in the structure's order.", "The values with spin–orbit coupling rest on a further run, with no atom moved and the spins started along c. All the others leave it out.", "The polarisation is averaged over about 0.1 eV.", "r²SCAN+rVV10 can give a metal moments that are too large, or that the real one lacks, and can choose the wrong order."], "caution": "Some of these results are doubtful; see the notes after them.", "structure": {"cell": {"a": 6.793, "c": 12.579}, "sites": [["Ti", "2b", 0, 0, 0], ["Ti", "2c", "1/3", "2/3", 0.25], ["Ti", "4f", "1/3", "2/3", 0.0096], ["Te", "12i", 0.011, 0.3362, 0.6302]], "relaxed_in": "r²SCAN+rVV10", "starting_structure": "a guess, made by putting other elements into another crystal's structure, and relaxing or resizing it with learned potentials"}, "values": {"magnetic_order": "ferromagnetic", "kind_of_order_is_decided_in_this_method": false, "net_moment_μB_per_formula_unit": 0.87, "magnetisation_T": 0.08, "site_moments_μB": {"Ti1": 0.82, "Ti3": 0.42, "Te": -0.04}, "spin_polarisation_at_fermi_level_percent": 4, "with_spin_orbit": {"sizes_of_spin_moments_μB": {"Ti": {"from": 0.03, "to": 0.83}}, "net_spin_moment_μB_per_formula_unit": 0.87}, "without_it_on_the_same_k_points": {"sizes_of_spin_moments_μB": {"Ti": {"from": 0.04, "to": 0.82}}, "net_spin_moment_μB_per_formula_unit": 0.86}, "list_of_orders": [{"order": "parallel spins", "energy_meV_per_magnetic_atom": 0}, {"order": "spins opposed in 1/3 of the Ti1–Ti3 pairs at 3.92 Å, 2/3 of the Ti3–Ti3 pairs at 3.93 Å and none at 6.05 Å (0.2 to 0.8 μB on Ti)", "energy_meV_per_magnetic_atom": 2.9}, {"order": "spins opposed in 1/3 of the Ti1–Ti3 pairs at 3.92 Å, 2/3 of the Ti3–Ti3 pairs at 3.93 Å and half at 6.05 Å (0.2 to 0.8 μB on Ti)", "energy_meV_per_magnetic_atom": 8.5}]}, "ground_state": {"method": "r²SCAN+rVV10", "program": "dft", "energy_above_hull_meV_per_atom": 4}, "notes_on_the_results": {"notes": ["By their coarse meshes of k-points, the list's energies can be several meV off.", "The magnetic order is undecided, since the lowest states are too close to rank with confidence. One of them has opposed spins and no net moment, and the values are for another.", "This is the lowest state found from 22 collinear starts. The list's distances and energies, per magnetic atom, are from rougher runs with fewer k-points, on the structure relaxed from parallel spins. With the two compared states relaxed and with the full k-points, the best other state lies 1.9 meV per magnetic atom higher. The list leaves out further states, from +9.1 up. The atoms that count as magnetic here are 3/4 of the Ti."]}}